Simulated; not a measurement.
{"title": "Diffusion of Sn through TiB₂, as an interstitial", "series": ["Guests in TiB₂, between the sites", "Sn in conducting borides, oxides and phosphides, between the sites"], "method": "Plane-wave PAW DFT in our DFT code, in a neutral periodic cell of the ideal crystal, of fixed size, at 0 K, with no zero-point energy or spin–orbit coupling. The learned potentials PET-MAD-S 1.6 and PET-OMat-S 1.0 proposed starting structures, and give none of the values. r²SCAN relaxed them with quicker settings: a 2×2×2 k-mesh, a smearing of 0.2 eV, coarser grids, larger cores for a host's late metals, and plane waves that fade out around 390 eV. r²SCAN's energies are single points at those structures, on a 6×6×5 mesh (interpolated from a coarser one) with that cutoff at 390 eV and a search for lower electronic and magnetic states, and are extrapolated from a smearing of 0.1 eV to none. PBEsol, RPBE and optB86b-vdW gave single points on the coarse mesh, with spin only where r²SCAN has moments and with those structures stretched to each one's own lattice, and take r²SCAN's correction for the mesh.", "search": "As the barrier was high, each potential led a search of its own. In the one that is kept, the potential found 35 forms and tried 241 paths between them. Over both, r²SCAN made 85 relaxations, screened the saddles that could matter by single points, and made 66 climbing-image elastic bands, from bent starts. No saddle's vibrations were calculated. The search lets the guest push out a host atom that stays near, but adds no other defect to the ideal crystal. This is diffusion through the perfect lattice, while in a real film grain boundaries are often much faster.", "definitions": "The migration barrier is the highest saddle of the lowest path found on which the guest can travel without end, over the defect's lowest form. The highest saddle over the guest's own element is the solution energy plus the barrier. The guest comes from white (β) Sn. A relaxation volume is by how much the defect would swell the crystal at a fixed shape (which the bulk modulus also assumes), and directions are on the conventional cell's three axes.", "known_errors": "Interstitials' barriers in compounds haven't been checked against measurements. In tests, a final mesh 1.6 times as dense moved 9 barriers by 0.01 eV on average (0.4% of their size, and 0.03 eV at most), and 21 vacancies' formation energies by 0.03 eV on average (1.4% of their size, and 0.13 eV at most). Cells of twice the size moved 14 barriers by 0.09 eV on average (3.0% of their size, and 0.39 eV at most), and 12 vacancies' formation energies by 0.07 eV on average (2.3% of their size, and 0.29 eV at most). VASP in our DFT code's place moved 7 barriers by 0.01 eV on average (0.3% of their size, and 0.02 eV at most), and 4 vacancies' formation energies by 0.01 eV on average (0.3% of their size, and 0.02 eV at most). The search can miss a lower path or form. Of 53 routes that a test searched again, twice as hard and with other potentials, 4 ended with a saddle or a resting form over 0.1 eV lower, and 2 with one that much higher, by up to 23% of the barrier. ", "host": {"name": "TiB₂", "structure": "AlB₂ type", "space_group": "P6/mmm (191)", "r²SCAN lattice constants, Å": [3.025, 3.025, 3.222], "r²SCAN bulk modulus, GPa": 263, "supercell": "192 sites, at least 12.1 Å from their images", "formation energy, eV per atom": {"r²SCAN": -1.12, "PBEsol": -1.13, "RPBE": -1.04, "optB86b-vdW": -1.1}, "r²SCAN mean Bader charges, e": {"Ti": 1.54, "B": -0.77}, "r²SCAN chemical potentials, in eV from the pure elements'": {"Ti-rich": {"Ti": 0.0, "B": -1.68}, "B-rich": {"Ti": -3.36, "B": 0.0}}}, "values": {"migration barrier, eV": {"r²SCAN": 3.53, "PBEsol": 3.6, "RPBE": 3.26, "optB86b-vdW": 3.47}, "solution energy, eV": {"r²SCAN": 14.12, "PBEsol": 13.67, "RPBE": 13.61, "optB86b-vdW": 13.64}, "highest saddle over the guest's own element, eV": {"r²SCAN": 17.64, "PBEsol": 17.26, "RPBE": 16.87, "optB86b-vdW": 17.11}, "directions": "That barrier is for travel within the (0 0 1) plane or any equivalent.", "migration barrier in all three dimensions (an upper bound), eV": {"r²SCAN": 4.71, "PBEsol": 4.63, "RPBE": 4.46, "optB86b-vdW": 4.5}, "with the guest never resting on a host atom's site": {"lowest such form over the lowest of all, eV": {"r²SCAN": 2.71, "PBEsol": 2.82, "RPBE": 2.54, "optB86b-vdW": 2.71}, "migration barrier from that form, eV": {"r²SCAN": 4.75, "PBEsol": 4.81, "RPBE": 4.5, "optB86b-vdW": 4.63}}, "agreement": "r²SCAN, PBEsol, RPBE and optB86b-vdW put the migration barrier from 3.26 to 3.60 eV, a spread of 10% of r²SCAN's value."}, "rates": {"about": "Each is log₁₀ of a rate in s⁻¹, as ν exp(−E/kT) with that functional's energy. ν is 7.7 THz, the frequency in a sine-shaped well of the limiting hop's r²SCAN height, length and mass. That leaves out the entropy and the number of equivalent hops, which can add two or more decades, and an error of 0.1 eV is 0.75 decades at 400 °C.", "one interstitial's passages over the highest saddle": {"100 °C": {"r²SCAN": -34.7, "PBEsol": -35.7, "RPBE": -31.2, "optB86b-vdW": -34.0}, "400 °C": {"r²SCAN": -13.5, "PBEsol": -14.0, "RPBE": -11.5, "optB86b-vdW": -13.1}, "800 °C": {"r²SCAN": -3.7, "PBEsol": -4.0, "RPBE": -2.4, "optB86b-vdW": -3.4}}}, "the lowest form, in r²SCAN": {"form": "The guest is on a site of B, 0.04 Å from its centre. An atom of B (2.8 Å from the guest) lies off the sites, 1.75 Å from an atom of B.", "guest's nearest atoms' distances, Å": {"B": [2.05, 2.06, 2.08], "Ti": [2.52, 2.53, 2.53, 2.54, 2.55, 2.55]}, "guest's Bader charge, e": -0.38, "guest's Bader volume, Å³": 15.6, "guest's moment, μB": 0.0, "relaxation volume, Å³": 28.9, "atoms around the guest (x y z from it, Å)": "B 0.01 2.05 0.00; B 1.80 -1.00 -0.01; B -1.84 -0.97 0.07; Ti 0.03 -1.84 -1.72; Ti -1.62 0.94 1.70; Ti -1.61 0.97 -1.70; Ti 1.62 0.97 -1.70; Ti 1.64 0.96 1.70; Ti 0.42 -1.84 1.72; B -1.48 -1.72 1.60; B -1.53 -2.63 0.02; B -1.54 2.69 0.00; B 3.10 0.04 -0.01; B 1.60 -2.66 -0.05; B 1.56 2.70 0.00; B -3.15 0.05 -0.03; B 0.01 0.03 -3.23; B 0.06 0.04 3.25; B 0.05 -3.48 -0.03"}, "the highest saddle, in r²SCAN": {"on a hop in which": "an atom of B moves 2.05 Å and an atom of B moves 1.87 Å", "guest's nearest atoms' distances, Å": {"B": [2.25, 2.26, 2.4, 2.4, 2.42, 2.43], "Ti": [2.42, 2.43, 2.56, 2.63]}, "guest's Bader charge, e": 0.38, "guest's Bader volume, Å³": 14.2, "guest's moment, μB": 0.0, "relaxation volume, Å³": 31.7, "atoms around the guest (x y z from it, Å)": "B 0.87 0.08 -2.08; B -0.50 -0.72 -2.08; B -2.34 0.51 -0.05; B 0.73 2.29 -0.05; B -0.69 -2.32 0.03; Ti -0.86 1.48 1.71; B 2.36 -0.56 0.03; Ti 0.86 -1.48 1.73; Ti -0.86 1.48 -1.90; Ti 1.08 -1.83 -1.54; Ti -2.25 -1.29 1.55; Ti 2.24 1.31 1.55; Ti 2.32 1.42 -1.66; Ti -2.39 -1.29 -1.67; B -0.78 3.10 -0.07; B -2.29 2.22 -0.07; B 0.79 -3.18 0.09; B 2.36 -2.28 0.09; B -0.76 -0.43 3.17; B 0.75 0.45 3.17"}, "path": {"about": "Energies here are r²SCAN's with the quicker settings, over form A, which is the lowest with the final ones. These hops can be repeated without end, and each round advances the guest by 1.51 Å along [1 0 0] on average.", "forms": {"A": {"energy, eV": 0.0, "form": "The guest is on a site of B, 0.04 Å from its centre. An atom of B (2.8 Å from the guest) lies off the sites, 1.75 Å from an atom of B."}, "B": {"energy, eV": 0.23, "form": "The guest is on a site of B, 0.02 Å from its centre. An atom of B (2.2 Å from the guest) lies off the sites, 1.67 Å from an atom of B."}, "C": {"energy, eV": 0.57, "form": "The guest is on a site of B, 0.06 Å from its centre. An atom of B (2.2 Å from the guest) lies off the sites, 1.52 Å from an atom of B."}, "D": {"energy, eV": 2.7, "form": "The guest is on a site of B, 0.64 Å from its centre. Empty or shared site: B (1.1 Å from the guest). An atom of B (2.1 Å from the guest) lies off the sites, 1.63 Å from an atom of B. An atom of B (2.6 Å from the guest) lies off the sites, 1.67 Å from an atom of B."}, "E": {"energy, eV": 2.45, "form": "The guest is on a site of B, 0.52 Å from its centre. Empty or shared site: B (1.2 Å from the guest). An atom of B (2.2 Å from the guest) lies off the sites, 1.56 Å from an atom of B. An atom of B (2.7 Å from the guest) lies off the sites, 1.56 Å from an atom of B."}}, "hops": [{"from": "A", "to": "B", "in which": "an atom of B moves 1.16 Å", "top, eV": 0.48}, {"from": "B", "to": "C", "in which": "an atom of B moves 1.27 Å", "top, eV": 0.81}, {"from": "C", "to": "B", "in which": "an atom of B moves 1.27 Å", "top, eV": 0.81}, {"from": "B", "to": "D", "in which": "an atom of B moves 1.92 Å", "top, eV": 3.08}, {"from": "D", "to": "E", "in which": "an atom of B moves 2.05 Å and an atom of B moves 1.87 Å", "top, eV": 3.47}, {"from": "E", "to": "A", "in which": "an atom of B moves 2.0 Å", "top, eV": 2.51}]}, "run_times": ["r²SCAN relaxation of the perfect supercell, in our DFT code (192 atoms): 76 s on 16 vCPUs (AMD EPYC).", "r²SCAN single points at the full cutoff, on the fine mesh with a search for lower electronic states, and on the coarse mesh, in our DFT code (192 atoms): 831 s on 16 vCPUs (Intel Xeon).", "single points in PBEsol, RPBE, optB86b-vdW, in our DFT code (192 atoms): 170 s on 8 vCPUs (AMD EPYC).", "relaxations of a reference crystal or molecule in each functional, in our DFT code, 8 runs (2 to 36 atoms): 6 to 49 s each on 8 vCPUs (AMD EPYC).", "a search for forms and paths with the learned potential PET-OMat-S 1.0, which only proposes structures (193 atoms): 3,130 s on 8 vCPUs (AMD EPYC).", "a stretch of the search for the lowest path, which is many r²SCAN relaxations and elastic bands, in our DFT code, 8 runs (193 atoms): 2,806 to 4,493 s each on 16 vCPUs (AMD EPYC, Intel Xeon).", "a stretch of the search for the lowest path, which is many r²SCAN relaxations and elastic bands, in our DFT code, 2 runs (193 atoms): 118 to 1,526 s each on one H100.", "a search for forms and paths with the learned potential PET-MAD-S 1.6, which only proposes structures (193 atoms): 10,520 s on 8 vCPUs (Intel Xeon).", "r²SCAN single points at the full cutoff, on the fine mesh with a search for lower electronic states, and on the coarse mesh, in our DFT code, 5 runs (193 atoms): 30 to 42 s each on one H100.", "single points in PBEsol, RPBE, optB86b-vdW, in our DFT code (193 atoms): 30 s on one H100."]}